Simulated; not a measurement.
{"formula": "Ca5Sn2N6", "space_group": "C2/m", "property": "band gap", "method": {"name": "HSE06, without phonons or spin–orbit coupling, but for the values that name the coupling", "program": "dft", "known_error": "In our tests on 150 semiconductors to which it gave 1 to 4 eV, HSE06 missed the measured gap by 0.3 eV on average, and was up to about 1 eV too narrow in ionic ones."}, "notes": ["The change that spin–orbit coupling makes to the gap is from HSE06 made self-consistent with it."], "caution": "The crystal's structure or ground state is in some doubt; see the notes after the results.", "values": {"band_gap_eV": 2.37, "gap_type": "direct", "valence_top_at": "Γ", "conduction_bottom_at": "Γ", "least_direct_gap_eV": 2.37, "band_gap_with_spin_orbit_eV": 2.37, "least_direct_gap_with_spin_orbit_eV": 2.37}, "structure": {"cell": {"a": 6.545, "b": 10.809, "c": 12.191, "beta": 93.76}, "sites": [["Ca", "4g", 0, 0.2343, 0], ["Ca", "4h", 0, 0.2546, 0.5], ["Ca", "4i", 0.0747, 0, 0.7188], ["Ca", "8j", 0.0434, 0.3266, 0.7579], ["Sn", "4i", 0.2938, 0, 0.4392], ["Sn", "4i", 0.3056, 0, 0.9366], ["N", "4i", 0.3784, 0, 0.1056], ["N", "4i", 0.3921, 0, 0.6085], ["N", "8j", 0.1756, 0.1578, 0.3689], ["N", "8j", 0.2113, 0.1627, 0.8634]], "relaxed_in": "r²SCAN", "starting_structure": "a guess, made by putting other elements into another crystal's structure, and relaxing or resizing it with learned potentials"}, "ground_state": {"method": "r²SCAN", "program": "dft", "energy_above_hull_meV_per_atom": 98, "band_gap_eV": 1.75, "band_gap_with_spin_orbit_eV": 1.75, "magnetic_order": "none"}, "notes_on_the_results": {"notes": ["The remaining notes are on the crystal's structure and ground state.", "Learned potentials relaxed some other structures of this formula and put them higher, and DFT didn't calculate them, so one may still be lower."]}, "run_times": {"this_property": ["HSE06 single point with band energies (26 atoms, 30 k-points, bands at 4 k-points): 25 s on 16 vCPUs (AMD EPYC).", "HSE06 single point (26 atoms, 12 k-points): 15 s on 16 vCPUs (AMD EPYC).", "HSE06+SOC single point (26 atoms, 12 k-points): 1.7 min on 16 vCPUs (AMD EPYC).", "Together these used 38 vCPU-minutes."]}}